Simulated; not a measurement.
{"material": "R-3m Al₄C₃(0001) on P6₃/mmc MoS₂(0001)", "family": "junctions of semiconductors and insulators", "design": {"substrate": "MoS2", "film": "Al4C3", "fit": 1}, "method": "One abrupt interface between two stoichiometric slabs in vacuum, at 0 K, with the film strained to the substrate. Indices are on the axes of each space group's standard setting. Each crystal was relaxed beforehand in r²SCAN+rVV10 in VASP. The learned potential PET-MAD ranked its faces and endings, and with D3 chose the arrangement, and but for magnetic metals and some other magnets set the film's thinning and inner displacements and each slab's far face, which DFT holds as they are. r²SCAN+rVV10 in our DFT code (PAW, 480 eV, dipole correction) relaxed up to 6 Å on each side of the interface, and the same atoms of each slab alone, for up to three pairs of endings. The values are those of the pair with the highest work of separation less the cost of its two cuts, which is the potential's less what the bare slabs gain in DFT. Band edges are those of the unstrained bulk crystals in HSE06, plus any spin–orbit shift from r²SCAN in VASP, lined up by the atoms' potentials in each slab's middle, and followed to the interface along any field there.", "check_against_measurements": {"summary": "The valence offsets were compared with published measurements on 103 pairs, whatever face was measured, and the conduction offsets on 40, many of them derived from measured gaps. They were 0.91 and 0.93 eV off (root mean square). Half of the valence offsets were within 0.38 eV, but 19 missed by over 1 eV, and the worst by 3.9 eV. Sorted afterwards, those with a face that is said to be made neutral by a partly filled plane, or with a warning of a field, did no better than predicting no change, and those with a gap of over 6 eV were about 1.2 eV off. The work and the dipole are unchecked. About a fifth of the library was added after this comparison: most of its magnets, ordered alloys and semimetals, every crystal of over 24 atoms, and those with Pr, Nd or a noble gas.", "properties": {"valence offset": {"bar": "missed, with a mean error in a change of 0.92 eV, against a bar of 0.35 and 1.76 for predicting no change", "least_change_taken_as_resolved": "0.95 eV"}, "conduction offset": {"bar": "missed, with a mean error in a change of 0.70 eV, against a bar of 0.35 and 1.42 for predicting no change", "least_change_taken_as_resolved": "0.95 eV"}}}, "known_limit": "Our DFT code often warns that a k-mesh, which is shifted off Γ, lacks the crystal's symmetry. For 107 bulk crystals with that warning, the HSE06 gaps were within 0.1 eV of VASP's. Its effect on the slabs is untested.", "warnings": ["Nothing tests how far the two crystals would react in time, or whether this interface could be grown. Other faces, endings or oxygen contents can give very different values."], "caution": "Some of these results are doubtful; see the notes after them.", "substrate": {"formula": "MoS2", "space_group": "P6_3/mmc", "lattice_lengths_A": [3.175, 3.175, 12.402], "face": "(0001)", "cells_in_the_ending": 1, "outer_planes_before_relaxing": "S, Mo at 1.6 Å", "on_the_relaxed_bare_face": "each element's outermost atom lies at a depth of 0.0 Å for S and 1.6 Å for Mo", "hse06_gap_eV": 1.45, "r2scan_rvv10_gap_without_spin_orbit_coupling_eV": 1.01, "spin_orbit_coupling_included": true, "bare_ionisation_energy_eV": 5.73, "bare_electron_affinity_eV": 4.29}, "film": {"formula": "Al4C3", "space_group": "R-3m", "lattice_lengths_A": [3.33, 3.33, 24.898], "face": "(0001)", "cells_in_the_ending": 1, "outer_planes_before_relaxing": "Al, C at 0.3 Å, Al at 2.2 Å", "on_the_relaxed_bare_face": "each element's outermost atom lies at a depth of 0.0 Å for Al and 0.3 Å for C", "note": "The lattice lengths are the unstrained crystal's, and the bare levels the strained film's.", "hse06_gap_eV": 2.14, "r2scan_rvv10_gap_without_spin_orbit_coupling_eV": 1.67, "spin_orbit_coupling_included": false, "bare_ionisation_energy_eV": 3.78, "bare_electron_affinity_eV": 1.63}, "fit": "1 cell of Al₄C₃(0001) on 1 of MoS₂(0001), with [2-1-10] along [11-20], in 8.7 Å² and 33 atoms; the film is strained by −4.7% and −4.7% in the plane and +0.8% along its normal", "values": {"valence_offset_eV": 0.79, "conduction_offset_eV": 1.49, "work_of_separation_J_per_m2": 0.78, "shortest_distance_across_A": 2.6, "interface_dipole_eV": -1.16, "alignment": "staggered (type II), with the lower conduction edge in MoS₂ and the higher valence edge in Al₄C₃"}, "standard_errors": {"valence_offset_eV": 0.2, "conduction_offset_eV": 0.2, "interface_dipole_eV": 0.2}, "definitions": {"valence_offset_eV": "The film's valence edge less the substrate's.", "conduction_offset_eV": "The film's conduction edge less the substrate's.", "work_of_separation_J_per_m2": "The energy to part the interface into two relaxed slabs, with the film still strained.", "shortest_distance_across_A": "The shortest distance between an atom of the substrate and one of the film.", "interface_dipole_eV": "How far joining raises the film's levels against the substrate's, from where a common vacuum level puts them.", "standard_errors": "Rough allowances for tied endings, a field in a slab, charge in r²SCAN's bands or a semimetal's gap on the k-mesh. They aren't statistical, and leave out the method's own error."}, "search": ["the learned potential PET-MAD, with D3's dispersion, relaxed 32 placings, and has a work of separation of 0.92 J/m² for this one", "MoS₂ ends, before relaxing and in one cell of its face, in S, Mo at 1.6 Å", "Al₄C₃ ends, before relaxing and in one cell of its face, in Al, C at 0.3 Å, Al at 2.2 Å"], "other_endings": [], "bonding": "shortest distance across 2.60 Å (Al–S, the film's atom first); contacts within 1.17 times their covalent radii and 0.7 Å of both atoms' shortest: Al–S 11.5 per nm² at 2.60 Å", "structure": {"cell_A": [[3.175, 0.0, 0.0], [-1.587, 2.749, 0.0], [0.0, 0.0, 61.44]], "symbols": "S Mo S S Mo S S Mo S S Mo S Al C Al C Al C Al Al C Al C Al C Al Al C Al C Al C Al", "substrate_atoms": 12, "positions_from_the_learned_potential_A": [[1.59, 0.92, 6.96], [-0.0, 1.83, 8.52], [1.59, 0.92, 10.07], [-0.0, 1.83, 13.12], [1.59, 0.92, 14.68], [-0.0, 1.83, 16.23], [1.59, 0.92, 19.32], [-0.0, 1.83, 20.88], [1.59, 0.92, 22.43], [-0.02, 1.83, 25.4], [1.57, 0.91, 26.97], [-0.02, 1.83, 28.5], [1.55, 2.74, 54.48], [-0.03, 1.82, 54.16], [-0.03, 1.83, 52.24], [1.55, 2.74, 51.21], [1.55, 0.91, 50.22], [1.55, 0.91, 48.31], [1.55, 2.74, 47.95], [1.55, 0.91, 46.12], [1.55, 2.74, 45.76], [1.55, 2.74, 43.86], [1.55, 0.91, 42.85], [-0.04, 1.83, 41.85], [-0.04, 1.83, 39.94], [1.55, 0.91, 39.58], [-0.04, 1.83, 37.75], [1.55, 0.91, 37.39], [1.55, 0.91, 35.48], [-0.03, 1.82, 34.51], [1.56, 2.74, 33.46], [1.55, 2.74, 31.56], [-0.03, 1.82, 31.18]], "relaxed_positions_A": [[1.59, 0.92, 6.96], [-0.0, 1.83, 8.52], [1.59, 0.92, 10.07], [0.0, 1.83, 13.12], [1.59, 0.92, 14.68], [0.0, 1.83, 16.23], [1.59, 0.92, 19.32], [0.0, 1.83, 20.88], [1.59, 0.92, 22.43], [-0.02, 1.83, 25.46], [1.57, 0.91, 27.02], [-0.02, 1.83, 28.56], [1.57, 2.73, 54.51], [-0.02, 1.82, 54.19], [-0.02, 1.82, 52.26], [1.57, 2.74, 51.23], [1.57, 0.9, 50.24], [1.56, 0.9, 48.34], [1.56, 2.74, 47.98], [1.56, 0.9, 46.15], [1.56, 2.74, 45.79], [1.56, 2.74, 43.88], [1.56, 0.91, 42.88], [-0.02, 1.82, 41.88], [-0.02, 1.82, 39.97], [1.56, 0.9, 39.61], [-0.02, 1.82, 37.78], [1.56, 0.9, 37.42], [1.56, 0.9, 35.5], [-0.02, 1.82, 34.51], [1.56, 2.74, 33.49], [1.56, 2.74, 31.57], [-0.03, 1.83, 31.17]], "largest_force_eV_per_A": 0.015}, "notes_on_the_results": {"warnings": ["In r²SCAN's narrower gaps the two crystals' bands overlap, so charge that passes between them may make the offsets too small."]}, "run_times": ["structure search with the learned potential PET-MAD and D3 (33 atoms): 62 s on 16 vCPUs (AMD EPYC).", "r²SCAN+rVV10 potentials and edges of a bulk crystal in our DFT code, 2 runs (6 to 7 atoms): 5 s each on 16 vCPUs (AMD EPYC, Intel Xeon).", "HSE06 band edges of a bulk crystal in our DFT code, 2 runs (6 to 7 atoms): 6 to 17 s each on 16 vCPUs (AMD EPYC).", "r²SCAN+rVV10 relaxation of a slab in our DFT code, 3 runs (12 to 33 atoms): 23 to 96 s each on 16 vCPUs (Intel Xeon).", "r²SCAN+rVV10 single point of a slab in our DFT code, 3 runs (12 to 33 atoms): 14 to 59 s each on 16 vCPUs (Intel Xeon)."]}